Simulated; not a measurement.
{"formula": "VIrB3", "space_group": "Cmcm", "property": "Bader charges", "method": {"name": "r²SCAN, with Bader's analysis of the density", "program": "our DFT code", "known_error": "In our tests on over 100 crystals, our DFT code's and VASP's mean charges of an element differed by 0.01 e in the median, and by about 0.3 e at most, in perchlorates, where our DFT code's match a calculation with all the electrons."}, "notes": ["Sites are numbered by element in the order of the structure's list, and are given only where an element's atoms differ by 0.05 e or more.", "A Bader charge is not an oxidation state: in a salt it's usually smaller, and in an alloy it also counts how the atoms share the space.", "Our own script averages the atoms' charges, and gives any maximum of the density on a bond between two like atoms of a non-metal or metalloid to those atoms.", "Electrons between the atoms, as in an electride, count as an atom's unless the density has a maximum there.", "The values leave out spin–orbit coupling."], "values": {"mean_charges_e": {"V": 1.34, "Ir": -0.29, "B": -0.35}, "charges_of_unlike_sites_e": {"B1": -0.34, "B2": -0.65, "B3": -0.06}, "mean_basin_volumes_Å3": {"V": 8.4, "Ir": 14.1, "B": 7.2}}, "structure": {"cell": {"a": 3.179, "b": 17.961, "c": 3.088}, "sites": [["V", "4c", 0, 0.071, 0.25], ["Ir", "4c", 0, 0.7998, 0.25], ["B", "4c", 0, 0.3807, 0.25], ["B", "4c", 0, 0.4766, 0.25], ["B", "4c", 0, 0.6742, 0.25]], "relaxed_in": "r²SCAN", "starting_structure": "a guess, made by putting other elements into another crystal's structure, and relaxing or resizing it with learned potentials"}, "ground_state": {"method": "r²SCAN", "program": "our DFT code", "energy_above_hull_meV_per_atom": 102, "magnetic_order": "none"}, "run_times": {"this_property": ["Our DFT code, r²SCAN single point with Bader charges (10 atoms, 1,056 k-points): 31 s on 4 vCPUs (AMD EPYC)."]}}